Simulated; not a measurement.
{"formula": "TaAl", "space_group": "Cmcm", "property": "plasma frequency and Fermi velocity", "method": {"name": "r²SCAN", "program": "The DFT code and BoltzTraP2 26.3.1", "known_error": "In our tests on 28 metals, its plasma frequencies missed the measured ones by 13% in the median and were mostly too high, most of all in the magnets Fe and FeSn, at 1.7 and 2.6 times the measured."}, "notes": ["BoltzTraP2 interpolated the bands from 509 irreducible k-points. The sums over the Fermi surface are at 300 K, without spin–orbit coupling. The plasma frequency is Drude's, unscreened. All electrons are taken to have one mean free path λ, which isn't calculated. Correlations that make electrons heavier are left out."], "caution": "The crystal's structure or ground state is in some doubt; see the notes after the results.", "structure": {"cell": {"a": 2.898, "b": 10.478, "c": 4.356}, "sites": [["Ta", "4c", 0, 0.1717, 0.25], ["Al", "4c", 0, 0.4312, 0.25]], "relaxed_in": "r²SCAN", "starting_structure": "a guess, made by putting other elements into a known structure and scaling its cell"}, "values": {"plasma_frequency_eV": 4.85, "rms_fermi_velocity_1e5_m_per_s": 5.59, "resistivity_times_mean_free_path_1e-16_ohm_m2": 13.3, "lowest_plasma_frequency_eV": 4.45, "highest_plasma_frequency_eV": 5.56, "resistivity_times_mean_free_path_along_best_axis_1e-16_ohm_m2": 10.4, "resistivity_times_mean_free_path_along_worst_axis_1e-16_ohm_m2": 15.7}, "ground_state": {"method": "r²SCAN", "program": "dft", "energy_above_hull_meV_per_atom": 75, "magnetic_order": "none"}, "notes_on_the_results": {"notes": ["The plasma frequency is 5.56 eV along c, 4.45 along b and 4.45 along a, with a root mean square of 4.85. On their own k-mesh, these sums have 0.48 states per eV and atom at the Fermi level.", "The resistivity times λ is 10.4 × 10⁻¹⁶ Ω m² along c, 15.2 along b and 15.7 along a, with a harmonic mean of 13.3.", "The remaining notes are on the crystal's structure and ground state.", "The crystal's relaxation moved far from the starting structure.", "Another structure of this formula, one built by analogy with a form of VAl, in space group Cmmm, lies 24 meV per atom below the crystal."]}, "run_times": {"this_property": ["r²SCAN single point with band energies, 3 runs (4 atoms, 756 k-points): from 7 s (bands at 220 k-points) to 10 s (bands at 509 k-points) on 4 vCPUs (AMD EPYC), summing to 25 s.", "BoltzTraP2, band interpolation and Boltzmann transport, 2 runs (4 atoms, 4 bands): 13 s (220 irreducible k-points) and 13 s (509 irreducible k-points) on 4 vCPUs (AMD EPYC).", "Together these used 3.4 vCPU-minutes."]}}